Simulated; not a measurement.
{"model": "It's a periodic stack at 0 K, which starts as one domain with abrupt, coherent interfaces, though the search may move their outermost anions. One slab of the electrode joins the film's top to the next image's bottom, which shorts the capacitor. The cell's area is 45.3 Å², each plane has 4 of the film's cations, and the electrodes are strained onto it. The alloy is one ordered arrangement, with the same composition in every layer, so its gap can differ from a random alloy's. Unless a change is named, the film starts stoichiometric, with each face ending in a whole plane of O, one for each outermost cation. Its polar axis is at about 55° to its normal. Polarisation is counted from the cubic fluorite's, with every O kept between its two planes of cations.", "method": "Plane-wave PAW DFT in VASP 6.6.1 at 520 eV, with 4 irreducible k-points, Gaussian smearing of 0.15 eV and no spin. For each face the learned potential PET-MAD proposed structures, from a basin-hopping search of the registry and the outermost atoms' places, at one orientation of the electrode. Where it found several low ones, they were ranked by three DFT steps each, in a film of 4 cation planes whose middle was held as in the bulk. The whole stack's atoms and its third cell vector were then relaxed in r²SCAN+rVV10, with PET-MAD proposing the steps. Every other method is a single point on that structure. In that relaxed stack PET-MAD tried 2 anions to take. After three DFT steps its best starts had 0.00 eV (where the defect left its sort of site), 1.46 eV (from the unrelaxed site) (where the defect left its sort of site) and 0.00 eV (where the defect left its sort of site) over the one that was relaxed in r²SCAN+rVV10, as a neutral cell. The defect repeats every 45 Å² (2.2×10¹⁴ cm⁻²), with its nearest image 7.1 Å away. A defect can trade electrons with the electrodes, and a charged one is then a sheet of charge, which can cost more than a dilute one would. The O goes to O₂ at 0 K, with no zero-point energy or correction of the molecule's binding. Where atoms took each other's sites, the defect is given where it ended. The emptied site is carried with the cation planes beside it. The bands' shifts are those of the electrostatic potential at the cations. A barrier is the distance from the Fermi level to the film's band edge, extrapolated to its outermost cations along the straight line of the electrostatic potential at its middle's atoms, whose slope is the field. In a polar (001) fluorite that line is fitted with a tail from each face, which falls to 31% a plane, so its field is the one that the middle would have without the faces' distortions. r²SCAN+rVV10's edges are those of a crystal that repeats the film's middle, on a Γ-centred mesh and without spin–orbit coupling. A layer's offset is null where it lacks a fifth or more of the bulk's anions.", "known_errors": "These energies have no measured values to be checked against. Faces of nearly the same energy can have very different barriers, and the search can miss a lower one. Between HfO₂, Hf₀.₅Zr₀.₅O₂ and ZrO₂ on one electrode, beyond the usual shift between those films, 30% of the barriers differed by over 0.25 eV (14% of their mean), and the worst by 2.5 eV, which can reverse the change on switching. So such a difference may come from the face that was found, and not from the film or electrode.", "numerical_checks": "The relaxation took 4 DFT points, and left a largest force of 0.020 eV/Å. A single point with spin ended with no moment over 0.05 µB.", "doubts": ["Some of these results are doubtful; see the notes after them."], "the_film's_bulk": {"lattice": "stress-free", "atoms_in_its_cell": 12, "that_cell's_r²SCAN+rVV10_edges_A": [5.245, 5.035, 5.057], "angles_deg": [90.0, 90.0, 90.0], "gaps_eV": {"r²SCAN+rVV10": 4.59, "PBEsol": 4.03, "LDA": 3.97, "RPBE": 4.14, "TASK": 5.33, "HSE06": 5.75}, "the_polar_phase's_r²SCAN+rVV10_polarisation_across_the_film_uC_per_cm2": 31.9, "its_PBEsol_optical_permittivity": 5.31}, "the_electrodes": {"crystal": "fcc Pt", "face": "Pt(111)", "r²SCAN+rVV10_bulk_a_b_c_A": [3.935, 3.935, 3.935], "principal_strains_to_fit_the_film_percent": [-0.5, -3.1], "atomic_planes": 5, "atoms_in_its_first_plane": {"Pt": 7}}, "without_the_defect": {"outcome": "It stays polar, with 100% of the bulk's polarisation across its middle.", "r²SCAN+rVV10_barriers_at_the_bottom_and_top_eV": {"for_electrons": [2.4, 2.41], "for_holes": [2.19, 2.18]}, "r²SCAN+rVV10_upward_field_MV_per_cm": 0.1}, "r²SCAN+rVV10_surroundings": {"the_emptied_site": {"height_above_the_bottom_cation_plane_A": 15.51, "its_nearest_atoms_before_A": "Zr 2.07; Hf 2.07; Pt 2.08; O 2.56; O 2.68; O 2.71; Zr 2.76; O 2.80", "and_after_A": "Pt 1.57; Hf 2.08; Zr 2.10; O 2.22; O 2.63; O 2.69; O 2.78; Zr 2.79"}, "electrons_that_the_electrode's_own_atoms_gain_at_the_bottom_and_top_by_Bader": [0.01, 0.92], "cation_planes_from_the_bottom": {"height_A": [0.0, 2.94, 5.9, 8.85, 11.8, 14.75], "cations'_offset_above_their_layer's_anions_A": [0.12, 0.16, 0.16, 0.16, 0.16, 0.23], "that_offset_in_the_bulk_A": [0.17, 0.17, 0.17, 0.17, 0.17, 0.17], "states_at_the_Fermi_level_per_eV_and_cation": [0.033, 0.0021, 0.00012, 0.00015, 0.0029, 0.054], "cations'_mean_Bader_charge_e": [2.62, 2.67, 2.67, 2.67, 2.67, 2.53], "that_offset_without_the_defect_A": [0.13, 0.17, 0.17, 0.17, 0.17, 0.23], "the_defect's_shift_of_the_bands_against_the_Fermi_level_eV": [-0.04, -0.06, -0.09, -0.1, -0.13, -0.07]}}, "r²SCAN+rVV10_structure": {"formula": "O47Hf12Zr12Pt35", "cell_A": [[-3.486, 6.227, 0.0], [-7.27, 0.0, 0.0], [-1.89, -2.431, 30.007]], "only_these_atoms_are_printed": "those within 4.5 Å of the defect", "the_emptied_site_x_y_z_A": [-3.31, 1.31, 15.51], "atoms_x_y_z_A": "Hf -3.55 1.79 11.66; O -5.50 0.93 11.66; O -1.74 0.98 12.69; O -3.24 4.81 12.74; O -4.04 2.19 13.60; O -8.02 5.68 13.84; O -6.89 1.91 13.91; O -5.39 5.13 14.08; O -8.98 3.12 14.48; Hf -7.09 3.94 14.61; Zr -3.56 3.98 14.73; Zr -1.38 0.95 14.77; Hf -5.27 1.00 14.88; O -10.44 6.03 15.08; O -5.34 3.07 15.49; Pt -3.33 1.25 17.08; Pt -7.45 4.82 17.20; Pt -8.02 2.15 17.32; Pt -2.77 3.93 17.42; Pt -4.84 5.74 17.44; Pt -5.95 0.35 17.53; Pt -5.39 3.08 17.55"}, "notes_on_the_results": {"doubts": ["In this stack, the bottom electrode's planes 1 and 2, counted from the film, slid over the next by up to 0.8 Å, out of its crystal's stacking.", "In this stack, the top electrode's plane 2, counted from the film, slid over the next by 0.7 Å, out of its crystal's stacking.", "In the capacitor that it's compared with, the bottom electrode's planes 1 and 2, counted from the film, slid over the next by up to 0.7 Å, out of its crystal's stacking.", "In the capacitor that it's compared with, the top electrode's planes 1 and 2, counted from the film, slid over the next by up to 0.7 Å, out of its crystal's stacking.", "The vacancy has moved from the sort of site that it was made on, which a neighbour filled, so its energy and surroundings are those of the site where it ended.", "At one face or both, the electrode's atoms moved by a median of up to 0.4 Å against the film, so the energy includes its sliding or rearranging."]}, "run_times": ["r²SCAN+rVV10 relaxation of the film's bulk crystal in VASP (12 atoms): 830 s on 32 vCPUs (AMD EPYC).", "r²SCAN+rVV10, PBEsol, LDA, RPBE, TASK band edges of the film's bulk crystal in VASP (12 atoms): 117 s on 32 vCPUs (AMD EPYC).", "HSE06 band edges of the film's bulk crystal in VASP (12 atoms): 3,415 s on 32 vCPUs (AMD EPYC).", "r²SCAN+rVV10 Berry phases and PBEsol optical permittivity of the film's bulk crystal in VASP (12 atoms): 938 s on 32 vCPUs (AMD EPYC).", "r²SCAN+rVV10 relaxation of an electrode's bulk crystal in VASP (4 atoms): 309 s on 16 vCPUs (AMD EPYC).", "r²SCAN+rVV10 relaxation and single points of a molecule in VASP (2 atoms): 313 s on 16 vCPUs (AMD EPYC).", "search for an interface's structure with the learned potential PET-MAD, 2 runs (71 atoms): 346 to 408 s each on 32 vCPUs (AMD EPYC, Intel Xeon).", "first relaxation of a capacitor with the learned potential PET-MAD, 4 runs (83 to 107 atoms): 16 to 18 s each on 8 vCPUs (AMD EPYC).", "r²SCAN+rVV10 relaxation of a capacitor in VASP, with steps from PET-MAD, 10 runs (83 to 107 atoms): 1,013 to 4,377 s each on 32 vCPUs (AMD EPYC, Intel Xeon).", "search for a defect's site with the learned potential PET-MAD, 2 runs (107 atoms): 201 to 211 s each on 32 vCPUs (Intel Xeon).", "r²SCAN+rVV10 single point of a capacitor in VASP, with Bader charges by critic2, 2 runs (106 to 107 atoms): 837 to 984 s each on 32 vCPUs (AMD EPYC, Intel Xeon).", "PBEsol, LDA, RPBE single points of a capacitor in VASP, 2 runs (106 to 107 atoms): 676 to 1,374 s each on 32 vCPUs (AMD EPYC).", "PBEsol single point of a capacitor in VASP, 2 runs (106 to 107 atoms): 885 to 1,049 s each on 32 vCPUs (Intel Xeon).", "r²SCAN+rVV10 single point of a capacitor with spin in VASP, 2 runs (106 to 107 atoms): 1,679 to 2,291 s each on 32 vCPUs (AMD EPYC).", "TASK single point of a capacitor in VASP (107 atoms): 1,055 s on 32 vCPUs (AMD EPYC).", "r²SCAN+rVV10 band edges and Berry phase of a crystal that repeats the film's middle in VASP (12 atoms): 81 s on 32 vCPUs (AMD EPYC)."]}